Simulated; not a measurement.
{"series": "Thermal ALD from Ir(MeCp)(cod) and O3 and then H2", "what_changes": "the film or its face", "about": "These values are gathered from the members' own records, and the series may have further members that aren't given here. A pair of members is compared in the methods that have both. The methods disagree on it if two put it in opposite orders, each by more than any stated margin, and it's otherwise too close to tell if one is within that margin. Signs are counted likewise. A percentage is null where the mean size is within the margin. Agreement between methods doesn't show that they're right.", "quantities": [{"quantity": "the lowest temperature at which the film grows, limited or not, in K", "methods_and_checks": ["Our own mean-field simulations of thermal ALD on one face of the film, every 25 °C from 50 to 650 °C, with rate constants from plane-wave DFT: rev-vdW-DF2's structures and vibrations, and each functional's single points. Doses are 10 Pa of the precursor for 2 s and 100 Pa of each co-reactant for 10 s. optB88-vdW is close kin to rev-vdW-DF2, and RPBE has no dispersion, which can give a molecule a false barrier to landing. The model has only the film's own surface and buries free carbon only where a quantity says so, so it can miss the decomposition that ends a real window. It assumes that by-products never return, so that an uphill cycle can run, that a dose of Si or B limits itself, and that just one layer of a compound film can react in a cycle, and mixes freely. It also assumes that H and a co-reactant's own species don't crowd the precursor's, though in DFT's layers they do. Many windows rest on that, so a note gives rev-vdW-DF2's value with shared crowding where it differs. Each cycle has its own list of steps, whose choice can change a carbon-bearing precursor's growth hundreds of times, and decide whether there is any. A full layer can jam, since a step's products need their whole size in it, which can give a false lack of growth. Growth can be very sensitive to those sizes: making one residue 7% smaller cut one cycle's a hundredfold, and giving fragments that differ only in H their own sizes, in place of one, moved some onsets by over 200 K, in several functionals alike. Growth counts as the film's where it's near its composition, the precursor doesn't go on depositing with its residues, and no one foreign solid stays favoured, with over one atom a nm² of its foreign elements on the face, through all the doses (in unlimited growth, the precursor's) of the last cycle, or of most of the last ones where they swing. One usually is after some dose, so a real film may be impure. Growth doesn't count as self-limited where a longer dose of the precursor, or of a co-reactant with Al or Zn, was found to raise the deposit steeply, to several layers. All four functionals put every checked deposition from a halide, a carbonyl or RuO4 too far uphill, by about half of its enthalpy's mean size, so a lack of growth, or etching, may be false even where they agree. This model missed our pass mark against published processes (70% of each outcome right, and temperatures within 50 K, better than guessing their median and 75% in order). So did an earlier version, whose cases guided its changes. It ran at its own doses, on flat faces, and is fitted to no case, but wasn't built blind to any. Growth counted, self-limited or not, at any temperature that the paper tried, unless one foreign solid stayed favoured. The figures are rev-vdW-DF2's. Its new cases are too few for a pass. Of 6 processes that grew the metal, it grew it in 3, but all of those are just old cases with one more dose. In 6 that grew an oxide or a nitride, it grew no metal, but nothing else either. For 7 precursors, its temperatures of decomposition were a mean 219 K from the published ones (42% of the absolute temperature; +162 K with its sign), or 120 K (23%; +40 K) if their carbon can become graphite, against 85 K for guessing their median. Many of the published ones are only upper bounds, and one is disputed. On the old cases, which are no test of the changes, it grew the metal in 19 of the 24 that did (RPBE in 4, and rev-vdW-DF2 in 2 if every adsorbate crowds every other), and wrongly in 3 of the 11 that didn't. It was off by 78 K (16%; +58 K) in 18 lowest reported temperatures of growth, against 47 K for guessing, and by 267 K (50%; +255 K) in 8 of decomposition, or 126 K (24%; +37 K) with graphite, against 86 K. Temperatures outside 50 to 650 °C count as those ends, and without graphite 9 of the 15 precursors didn't decompose below 650 °C. Most of the processes that grew the metal burn the ligands of Ru, Rh or Ir, and none confirms the model's growth from a chloride, or of a silicide or an aluminide. The model also missed our pass mark on published processes for Co, Cu, Ni, Pt, W and four nitrides, with no silicide or aluminide among them. They were listed beforehand, but the model was then changed after runs on closely related cycles, and a few weren't calculated. In rev-vdW-DF2 it grew the metal in 13 of 15 that did (7 if every adsorbate crowds every other, and 4 in RPBE), though two of those were only a Cu precursor's own decomposition. The count stayed at 13 until more of nitrogen's steps were added, which made it 14, but that came after these results had been seen, so the gain is no test. It grew the metal in just 2 of 12 more that had been set aside as poorer tests. It grew a conducting nitride in 2 of 10 that did, and only from 450 °C. Of 28 that gave an oxide, another nitride or nothing, it wrongly grew the conductor in 11 (4 with that crowding), and nothing in 14. With O₂ or O₃ as the only co-reactant, all 12 processes of Co, Cu, Ni and W really gave oxides, but it gave the metal in 7. It was off by a mean 122 K (23% of the absolute temperature; +89 K with its sign) in 11 lowest reported temperatures of growth, most of all on the nitrides, against 79 K for guessing their median. In 11 temperatures of decomposition, many only bounds and none on Cu or Ni, it was off by 264 K (51%; +264 K), or 135 K (26%; +84 K) with graphite, against 66 K. Those figures count as 650 °C the 2 that didn't grow below that, and the 7 that didn't decompose (1 with graphite)."], "members": [{"member": "Ir(100)", "note": "None up to 923 K in RPBE. With shared crowding, 598 K. At 275 °C rev-vdW-DF2 favours solid C after Ir(MeCp)(cod), by 0.97 eV an atom; and IrO2 after O3, by 0.45 eV an atom. The model keeps such atoms on top, for another dose to remove, so a real film may be less pure, or that solid. The precursor's carbon has no sink in the model's main runs, so any that stays shuts the face, and limits the growth by assumption. A lack of deposition by the precursor alone, or a window's upper end, is therefore no sign that it's stable. In the other limit, if its carbon can also become graphite with no barrier, which may be too easy, the precursor alone first goes on depositing at 325 °C in rev-vdW-DF2. Only bare C atoms and chains become graphite, so any other fragments can jam the face, and delay that by over 100 K. IrO2 or IrO3 leaves as fast as its vapour pressure in the model allows at 325 to 650 °C in rev-vdW-DF2; 500 to 650 °C in r²SCAN+rVV10; 350 to 650 °C in optB88-vdW. That rate is an upper bound, and the pressure can be several powers of ten off, so any etching, onset or end of growth there is unsure. Up to 400 °C the film is etched as IrO3 in only some functionals (375 to 400 °C in rev-vdW-DF2; 400 °C in optB88-vdW; 50 to 400 °C in RPBE), so that may be their error. At 50 °C that gas's vapour pressure is about 1e-21 Pa in rev-vdW-DF2, 1e-30 Pa in r²SCAN+rVV10, 1e-22 Pa in optB88-vdW and 1e2 Pa in RPBE.", "rev-vdW-DF2": 473.0, "r²SCAN+rVV10": 523.0, "optB88-vdW": 498.0}, {"member": "Ir(111)", "note": "None up to 923 K in RPBE. With shared crowding, none. At 325 °C rev-vdW-DF2 favours solid C after Ir(MeCp)(cod), by 0.84 eV an atom; and IrO2 after O3, by 0.97 eV an atom. The model keeps such atoms on top, for another dose to remove, so a real film may be less pure, or that solid. The precursor's carbon has no sink in the model's main runs, so any that stays shuts the face, and limits the growth by assumption. A lack of deposition by the precursor alone, or a window's upper end, is therefore no sign that it's stable. In the other limit, if its carbon can also become graphite with no barrier, which may be too easy, the precursor alone first goes on depositing at 400 °C in rev-vdW-DF2. Only bare C atoms and chains become graphite, so any other fragments can jam the face, and delay that by over 100 K. IrO2 or IrO3 leaves as fast as its vapour pressure in the model allows at 325 to 350 and 425 to 650 °C in rev-vdW-DF2; 500 to 650 °C in r²SCAN+rVV10; 325 to 650 °C in optB88-vdW. That rate is an upper bound, and the pressure can be several powers of ten off, so any etching, onset or end of growth there is unsure. Up to 400 °C the film is etched as IrO3 in only some functionals (400 °C in rev-vdW-DF2; 400 °C in optB88-vdW; 50 to 400 °C in RPBE), so that may be their error. At 50 °C that gas's vapour pressure is about 1e-21 Pa in rev-vdW-DF2, 1e-30 Pa in r²SCAN+rVV10, 1e-22 Pa in optB88-vdW and 1e2 Pa in RPBE.", "rev-vdW-DF2": 548.0, "r²SCAN+rVV10": 548.0, "optB88-vdW": 548.0}, {"member": "Ir(211)", "note": "None up to 923 K in RPBE. With shared crowding, 748 K. At 275 °C rev-vdW-DF2 favours solid C after Ir(MeCp)(cod), by 0.87 eV an atom; and IrO2 after O3, by 1.11 eV an atom. The model keeps such atoms on top, for another dose to remove, so a real film may be less pure, or that solid. In the model all sites are alike, and each fragment and top has the best place that was found, so on this face every site can act as the step's edge, and the terraces have no paths of their own. As the precursor lands, a ligand already lets go of much of its hold on the metal, so its binding includes that, and its first barriers aren't those of the whole molecule. Whether a search finds such a form is partly chance, and can make similar precursors' binding differ by over 2 eV. The precursor's carbon has no sink in the model's main runs, so any that stays shuts the face, and limits the growth by assumption. A lack of deposition by the precursor alone, or a window's upper end, is therefore no sign that it's stable. In the other limit, if its carbon can also become graphite with no barrier, which may be too easy, the precursor alone first goes on depositing at 375 °C in rev-vdW-DF2. Only bare C atoms and chains become graphite, so any other fragments can jam the face, and delay that by over 100 K. IrO2 or IrO3 leaves as fast as its vapour pressure in the model allows at 325 and 400 to 650 °C in rev-vdW-DF2; 500 to 650 °C in r²SCAN+rVV10; 325 to 650 °C in optB88-vdW; 75 °C in RPBE. That rate is an upper bound, and the pressure can be several powers of ten off, so any etching, onset or end of growth there is unsure. At 125 °C in rev-vdW-DF2; 175 °C in r²SCAN+rVV10; 200 °C in optB88-vdW the cycles don't settle, but swing, and their mean is given. Such swings need the model's uniform layer, and may not be real. Up to 400 °C the film is etched as IrO3 in only some functionals (400 °C in rev-vdW-DF2; 400 °C in optB88-vdW; 50 to 400 °C in RPBE), so that may be their error. At 50 °C that gas's vapour pressure is about 1e-21 Pa in rev-vdW-DF2, 1e-30 Pa in r²SCAN+rVV10, 1e-22 Pa in optB88-vdW and 1e2 Pa in RPBE.", "rev-vdW-DF2": 448.0, "r²SCAN+rVV10": 473.0, "optB88-vdW": 423.0}], "agreement": {"margin": 25.0, "all methods": {"on_each_member's_sign": {"agree": 3, "disagree": 0}, "on_each_pair's_order": {"agree": 1, "disagree": 0, "too_close_to_tell": 2}}, "r²SCAN+rVV10 against rev-vdW-DF2": {"on_each_member's_sign": {"agree": 3, "disagree": 0}, "on_each_pair's_order": {"agree": 1, "disagree": 0, "too_close_to_tell": 2}, "mean_difference": 25.0, "mean_absolute_difference_as_percent_of_the_mean_size": 5.1, "mean_absolute_difference_in_changes_between_members_as_percent_of_their_mean_size": 50.0}, "optB88-vdW against rev-vdW-DF2": {"on_each_member's_sign": {"agree": 3, "disagree": 0}, "on_each_pair's_order": {"agree": 2, "disagree": 0, "too_close_to_tell": 1}, "mean_difference": 0.0, "mean_absolute_difference_as_percent_of_the_mean_size": 3.4, "mean_absolute_difference_in_changes_between_members_as_percent_of_their_mean_size": 50.0}}}, {"quantity": "the lowest temperature at which one dose of the precursor by itself leaves a C atom a nm² in broken ligands, in K", "methods_and_checks": ["Our own mean-field simulations of thermal ALD on one face of the film, every 25 °C from 50 to 650 °C, with rate constants from plane-wave DFT: rev-vdW-DF2's structures and vibrations, and each functional's single points. Doses are 10 Pa of the precursor for 2 s and 100 Pa of each co-reactant for 10 s. optB88-vdW is close kin to rev-vdW-DF2, and RPBE has no dispersion, which can give a molecule a false barrier to landing. The model has only the film's own surface and buries free carbon only where a quantity says so, so it can miss the decomposition that ends a real window. It assumes that by-products never return, so that an uphill cycle can run, that a dose of Si or B limits itself, and that just one layer of a compound film can react in a cycle, and mixes freely. It also assumes that H and a co-reactant's own species don't crowd the precursor's, though in DFT's layers they do. Many windows rest on that, so a note gives rev-vdW-DF2's value with shared crowding where it differs. Each cycle has its own list of steps, whose choice can change a carbon-bearing precursor's growth hundreds of times, and decide whether there is any. A full layer can jam, since a step's products need their whole size in it, which can give a false lack of growth. Growth can be very sensitive to those sizes: making one residue 7% smaller cut one cycle's a hundredfold, and giving fragments that differ only in H their own sizes, in place of one, moved some onsets by over 200 K, in several functionals alike. Growth counts as the film's where it's near its composition, the precursor doesn't go on depositing with its residues, and no one foreign solid stays favoured, with over one atom a nm² of its foreign elements on the face, through all the doses (in unlimited growth, the precursor's) of the last cycle, or of most of the last ones where they swing. One usually is after some dose, so a real film may be impure. Growth doesn't count as self-limited where a longer dose of the precursor, or of a co-reactant with Al or Zn, was found to raise the deposit steeply, to several layers. All four functionals put every checked deposition from a halide, a carbonyl or RuO4 too far uphill, by about half of its enthalpy's mean size, so a lack of growth, or etching, may be false even where they agree. This model missed our pass mark against published processes (70% of each outcome right, and temperatures within 50 K, better than guessing their median and 75% in order). So did an earlier version, whose cases guided its changes. It ran at its own doses, on flat faces, and is fitted to no case, but wasn't built blind to any. Growth counted, self-limited or not, at any temperature that the paper tried, unless one foreign solid stayed favoured. The figures are rev-vdW-DF2's. Its new cases are too few for a pass. Of 6 processes that grew the metal, it grew it in 3, but all of those are just old cases with one more dose. In 6 that grew an oxide or a nitride, it grew no metal, but nothing else either. For 7 precursors, its temperatures of decomposition were a mean 219 K from the published ones (42% of the absolute temperature; +162 K with its sign), or 120 K (23%; +40 K) if their carbon can become graphite, against 85 K for guessing their median. Many of the published ones are only upper bounds, and one is disputed. On the old cases, which are no test of the changes, it grew the metal in 19 of the 24 that did (RPBE in 4, and rev-vdW-DF2 in 2 if every adsorbate crowds every other), and wrongly in 3 of the 11 that didn't. It was off by 78 K (16%; +58 K) in 18 lowest reported temperatures of growth, against 47 K for guessing, and by 267 K (50%; +255 K) in 8 of decomposition, or 126 K (24%; +37 K) with graphite, against 86 K. Temperatures outside 50 to 650 °C count as those ends, and without graphite 9 of the 15 precursors didn't decompose below 650 °C. Most of the processes that grew the metal burn the ligands of Ru, Rh or Ir, and none confirms the model's growth from a chloride, or of a silicide or an aluminide. The model also missed our pass mark on published processes for Co, Cu, Ni, Pt, W and four nitrides, with no silicide or aluminide among them. They were listed beforehand, but the model was then changed after runs on closely related cycles, and a few weren't calculated. In rev-vdW-DF2 it grew the metal in 13 of 15 that did (7 if every adsorbate crowds every other, and 4 in RPBE), though two of those were only a Cu precursor's own decomposition. The count stayed at 13 until more of nitrogen's steps were added, which made it 14, but that came after these results had been seen, so the gain is no test. It grew the metal in just 2 of 12 more that had been set aside as poorer tests. It grew a conducting nitride in 2 of 10 that did, and only from 450 °C. Of 28 that gave an oxide, another nitride or nothing, it wrongly grew the conductor in 11 (4 with that crowding), and nothing in 14. With O₂ or O₃ as the only co-reactant, all 12 processes of Co, Cu, Ni and W really gave oxides, but it gave the metal in 7. It was off by a mean 122 K (23% of the absolute temperature; +89 K with its sign) in 11 lowest reported temperatures of growth, most of all on the nitrides, against 79 K for guessing their median. In 11 temperatures of decomposition, many only bounds and none on Cu or Ni, it was off by 264 K (51%; +264 K), or 135 K (26%; +84 K) with graphite, against 66 K. Those figures count as 650 °C the 2 that didn't grow below that, and the 7 that didn't decompose (1 with graphite)."], "members": [{"member": "Ir(100)", "note": "None up to 923 K in RPBE. Perhaps lower in rev-vdW-DF2, r²SCAN+rVV10 and optB88-vdW. The precursor's carbon has no sink in the model's main runs, so any that stays shuts the face, and limits the growth by assumption. A lack of deposition by the precursor alone, or a window's upper end, is therefore no sign that it's stable. In the other limit, if its carbon can also become graphite with no barrier, which may be too easy, the precursor alone first goes on depositing at 325 °C in rev-vdW-DF2. Only bare C atoms and chains become graphite, so any other fragments can jam the face, and delay that by over 100 K.", "rev-vdW-DF2": 323.0, "r²SCAN+rVV10": 323.0, "optB88-vdW": 323.0}, {"member": "Ir(111)", "note": "None up to 923 K in RPBE. Perhaps lower in rev-vdW-DF2, r²SCAN+rVV10 and optB88-vdW. The precursor's carbon has no sink in the model's main runs, so any that stays shuts the face, and limits the growth by assumption. A lack of deposition by the precursor alone, or a window's upper end, is therefore no sign that it's stable. In the other limit, if its carbon can also become graphite with no barrier, which may be too easy, the precursor alone first goes on depositing at 400 °C in rev-vdW-DF2. Only bare C atoms and chains become graphite, so any other fragments can jam the face, and delay that by over 100 K.", "rev-vdW-DF2": 323.0, "r²SCAN+rVV10": 323.0, "optB88-vdW": 323.0}, {"member": "Ir(211)", "note": "Perhaps lower in rev-vdW-DF2, r²SCAN+rVV10, optB88-vdW and RPBE. In the model all sites are alike, and each fragment and top has the best place that was found, so on this face every site can act as the step's edge, and the terraces have no paths of their own. As the precursor lands, a ligand already lets go of much of its hold on the metal, so its binding includes that, and its first barriers aren't those of the whole molecule. Whether a search finds such a form is partly chance, and can make similar precursors' binding differ by over 2 eV. The precursor's carbon has no sink in the model's main runs, so any that stays shuts the face, and limits the growth by assumption. A lack of deposition by the precursor alone, or a window's upper end, is therefore no sign that it's stable. In the other limit, if its carbon can also become graphite with no barrier, which may be too easy, the precursor alone first goes on depositing at 375 °C in rev-vdW-DF2. Only bare C atoms and chains become graphite, so any other fragments can jam the face, and delay that by over 100 K.", "rev-vdW-DF2": 323.0, "r²SCAN+rVV10": 323.0, "optB88-vdW": 323.0, "RPBE": 323.0}], "agreement": {"margin": 25.0, "all methods but RPBE": {"on_each_member's_sign": {"agree": 3, "disagree": 0}, "on_each_pair's_order": {"agree": 0, "disagree": 0, "too_close_to_tell": 3}}, "all methods": {"on_each_member's_sign": {"agree": 3, "disagree": 0}, "on_each_pair's_order": {"agree": 0, "disagree": 0, "too_close_to_tell": 3}}, "r²SCAN+rVV10 against rev-vdW-DF2": {"on_each_member's_sign": {"agree": 3, "disagree": 0}, "on_each_pair's_order": {"agree": 0, "disagree": 0, "too_close_to_tell": 3}, "mean_difference": 0.0, "mean_absolute_difference_as_percent_of_the_mean_size": 0.0, "mean_absolute_difference_in_changes_between_members_as_percent_of_their_mean_size": null}, "optB88-vdW against rev-vdW-DF2": {"on_each_member's_sign": {"agree": 3, "disagree": 0}, "on_each_pair's_order": {"agree": 0, "disagree": 0, "too_close_to_tell": 3}, "mean_difference": 0.0, "mean_absolute_difference_as_percent_of_the_mean_size": 0.0, "mean_absolute_difference_in_changes_between_members_as_percent_of_their_mean_size": null}}}, {"quantity": "the lowest temperature at which the precursor by itself goes on depositing if its carbon can also become graphite with no barrier, in K", "methods_and_checks": ["Our own mean-field simulations of thermal ALD on one face of the film, every 25 °C from 50 to 650 °C, with rate constants from plane-wave DFT: rev-vdW-DF2's structures and vibrations, and each functional's single points. Doses are 10 Pa of the precursor for 2 s and 100 Pa of each co-reactant for 10 s. optB88-vdW is close kin to rev-vdW-DF2, and RPBE has no dispersion, which can give a molecule a false barrier to landing. The model has only the film's own surface and buries free carbon only where a quantity says so, so it can miss the decomposition that ends a real window. It assumes that by-products never return, so that an uphill cycle can run, that a dose of Si or B limits itself, and that just one layer of a compound film can react in a cycle, and mixes freely. It also assumes that H and a co-reactant's own species don't crowd the precursor's, though in DFT's layers they do. Many windows rest on that, so a note gives rev-vdW-DF2's value with shared crowding where it differs. Each cycle has its own list of steps, whose choice can change a carbon-bearing precursor's growth hundreds of times, and decide whether there is any. A full layer can jam, since a step's products need their whole size in it, which can give a false lack of growth. Growth can be very sensitive to those sizes: making one residue 7% smaller cut one cycle's a hundredfold, and giving fragments that differ only in H their own sizes, in place of one, moved some onsets by over 200 K, in several functionals alike. Growth counts as the film's where it's near its composition, the precursor doesn't go on depositing with its residues, and no one foreign solid stays favoured, with over one atom a nm² of its foreign elements on the face, through all the doses (in unlimited growth, the precursor's) of the last cycle, or of most of the last ones where they swing. One usually is after some dose, so a real film may be impure. Growth doesn't count as self-limited where a longer dose of the precursor, or of a co-reactant with Al or Zn, was found to raise the deposit steeply, to several layers. All four functionals put every checked deposition from a halide, a carbonyl or RuO4 too far uphill, by about half of its enthalpy's mean size, so a lack of growth, or etching, may be false even where they agree. This model missed our pass mark against published processes (70% of each outcome right, and temperatures within 50 K, better than guessing their median and 75% in order). So did an earlier version, whose cases guided its changes. It ran at its own doses, on flat faces, and is fitted to no case, but wasn't built blind to any. Growth counted, self-limited or not, at any temperature that the paper tried, unless one foreign solid stayed favoured. The figures are rev-vdW-DF2's. Its new cases are too few for a pass. Of 6 processes that grew the metal, it grew it in 3, but all of those are just old cases with one more dose. In 6 that grew an oxide or a nitride, it grew no metal, but nothing else either. For 7 precursors, its temperatures of decomposition were a mean 219 K from the published ones (42% of the absolute temperature; +162 K with its sign), or 120 K (23%; +40 K) if their carbon can become graphite, against 85 K for guessing their median. Many of the published ones are only upper bounds, and one is disputed. On the old cases, which are no test of the changes, it grew the metal in 19 of the 24 that did (RPBE in 4, and rev-vdW-DF2 in 2 if every adsorbate crowds every other), and wrongly in 3 of the 11 that didn't. It was off by 78 K (16%; +58 K) in 18 lowest reported temperatures of growth, against 47 K for guessing, and by 267 K (50%; +255 K) in 8 of decomposition, or 126 K (24%; +37 K) with graphite, against 86 K. Temperatures outside 50 to 650 °C count as those ends, and without graphite 9 of the 15 precursors didn't decompose below 650 °C. Most of the processes that grew the metal burn the ligands of Ru, Rh or Ir, and none confirms the model's growth from a chloride, or of a silicide or an aluminide. The model also missed our pass mark on published processes for Co, Cu, Ni, Pt, W and four nitrides, with no silicide or aluminide among them. They were listed beforehand, but the model was then changed after runs on closely related cycles, and a few weren't calculated. In rev-vdW-DF2 it grew the metal in 13 of 15 that did (7 if every adsorbate crowds every other, and 4 in RPBE), though two of those were only a Cu precursor's own decomposition. The count stayed at 13 until more of nitrogen's steps were added, which made it 14, but that came after these results had been seen, so the gain is no test. It grew the metal in just 2 of 12 more that had been set aside as poorer tests. It grew a conducting nitride in 2 of 10 that did, and only from 450 °C. Of 28 that gave an oxide, another nitride or nothing, it wrongly grew the conductor in 11 (4 with that crowding), and nothing in 14. With O₂ or O₃ as the only co-reactant, all 12 processes of Co, Cu, Ni and W really gave oxides, but it gave the metal in 7. It was off by a mean 122 K (23% of the absolute temperature; +89 K with its sign) in 11 lowest reported temperatures of growth, most of all on the nitrides, against 79 K for guessing their median. In 11 temperatures of decomposition, many only bounds and none on Cu or Ni, it was off by 264 K (51%; +264 K), or 135 K (26%; +84 K) with graphite, against 66 K. Those figures count as 650 °C the 2 that didn't grow below that, and the 7 that didn't decompose (1 with graphite)."], "members": [{"member": "Ir(100)", "note": "No temperature can be given in RPBE. The precursor's carbon has no sink in the model's main runs, so any that stays shuts the face, and limits the growth by assumption. A lack of deposition by the precursor alone, or a window's upper end, is therefore no sign that it's stable. In the other limit, if its carbon can also become graphite with no barrier, which may be too easy, the precursor alone first goes on depositing at 325 °C in rev-vdW-DF2. Only bare C atoms and chains become graphite, so any other fragments can jam the face, and delay that by over 100 K.", "rev-vdW-DF2": 598.0, "r²SCAN+rVV10": 623.0, "optB88-vdW": 598.0}, {"member": "Ir(111)", "note": "No temperature can be given in RPBE. With shared crowding, 648 K. The precursor's carbon has no sink in the model's main runs, so any that stays shuts the face, and limits the growth by assumption. A lack of deposition by the precursor alone, or a window's upper end, is therefore no sign that it's stable. In the other limit, if its carbon can also become graphite with no barrier, which may be too easy, the precursor alone first goes on depositing at 400 °C in rev-vdW-DF2. Only bare C atoms and chains become graphite, so any other fragments can jam the face, and delay that by over 100 K.", "rev-vdW-DF2": 673.0, "r²SCAN+rVV10": 673.0, "optB88-vdW": 773.0}, {"member": "Ir(211)", "note": "In the model all sites are alike, and each fragment and top has the best place that was found, so on this face every site can act as the step's edge, and the terraces have no paths of their own. As the precursor lands, a ligand already lets go of much of its hold on the metal, so its binding includes that, and its first barriers aren't those of the whole molecule. Whether a search finds such a form is partly chance, and can make similar precursors' binding differ by over 2 eV. The precursor's carbon has no sink in the model's main runs, so any that stays shuts the face, and limits the growth by assumption. A lack of deposition by the precursor alone, or a window's upper end, is therefore no sign that it's stable. In the other limit, if its carbon can also become graphite with no barrier, which may be too easy, the precursor alone first goes on depositing at 375 °C in rev-vdW-DF2. Only bare C atoms and chains become graphite, so any other fragments can jam the face, and delay that by over 100 K.", "rev-vdW-DF2": 648.0, "r²SCAN+rVV10": 673.0, "optB88-vdW": 648.0, "RPBE": 548.0}], "agreement": {"margin": 25.0, "all methods but RPBE": {"on_each_member's_sign": {"agree": 3, "disagree": 0}, "on_each_pair's_order": {"agree": 2, "disagree": 0, "too_close_to_tell": 1}}, "all methods": {"on_each_member's_sign": {"agree": 3, "disagree": 0}, "on_each_pair's_order": {"agree": 2, "disagree": 0, "too_close_to_tell": 1}}, "r²SCAN+rVV10 against rev-vdW-DF2": {"on_each_member's_sign": {"agree": 3, "disagree": 0}, "on_each_pair's_order": {"agree": 2, "disagree": 0, "too_close_to_tell": 1}, "mean_difference": 16.7, "mean_absolute_difference_as_percent_of_the_mean_size": 2.6, "mean_absolute_difference_in_changes_between_members_as_percent_of_their_mean_size": 33.3}, "optB88-vdW against rev-vdW-DF2": {"on_each_member's_sign": {"agree": 3, "disagree": 0}, "on_each_pair's_order": {"agree": 2, "disagree": 0, "too_close_to_tell": 1}, "mean_difference": 33.3, "mean_absolute_difference_as_percent_of_the_mean_size": 5.2, "mean_absolute_difference_in_changes_between_members_as_percent_of_their_mean_size": 133.3}}}, {"quantity": "the width of the film's window of self-limited growth up to 400 °C, in K (25 for each temperature in it)", "methods_and_checks": ["Our own mean-field simulations of thermal ALD on one face of the film, every 25 °C from 50 to 650 °C, with rate constants from plane-wave DFT: rev-vdW-DF2's structures and vibrations, and each functional's single points. Doses are 10 Pa of the precursor for 2 s and 100 Pa of each co-reactant for 10 s. optB88-vdW is close kin to rev-vdW-DF2, and RPBE has no dispersion, which can give a molecule a false barrier to landing. The model has only the film's own surface and buries free carbon only where a quantity says so, so it can miss the decomposition that ends a real window. It assumes that by-products never return, so that an uphill cycle can run, that a dose of Si or B limits itself, and that just one layer of a compound film can react in a cycle, and mixes freely. It also assumes that H and a co-reactant's own species don't crowd the precursor's, though in DFT's layers they do. Many windows rest on that, so a note gives rev-vdW-DF2's value with shared crowding where it differs. Each cycle has its own list of steps, whose choice can change a carbon-bearing precursor's growth hundreds of times, and decide whether there is any. A full layer can jam, since a step's products need their whole size in it, which can give a false lack of growth. Growth can be very sensitive to those sizes: making one residue 7% smaller cut one cycle's a hundredfold, and giving fragments that differ only in H their own sizes, in place of one, moved some onsets by over 200 K, in several functionals alike. Growth counts as the film's where it's near its composition, the precursor doesn't go on depositing with its residues, and no one foreign solid stays favoured, with over one atom a nm² of its foreign elements on the face, through all the doses (in unlimited growth, the precursor's) of the last cycle, or of most of the last ones where they swing. One usually is after some dose, so a real film may be impure. Growth doesn't count as self-limited where a longer dose of the precursor, or of a co-reactant with Al or Zn, was found to raise the deposit steeply, to several layers. All four functionals put every checked deposition from a halide, a carbonyl or RuO4 too far uphill, by about half of its enthalpy's mean size, so a lack of growth, or etching, may be false even where they agree. This model missed our pass mark against published processes (70% of each outcome right, and temperatures within 50 K, better than guessing their median and 75% in order). So did an earlier version, whose cases guided its changes. It ran at its own doses, on flat faces, and is fitted to no case, but wasn't built blind to any. Growth counted, self-limited or not, at any temperature that the paper tried, unless one foreign solid stayed favoured. The figures are rev-vdW-DF2's. Its new cases are too few for a pass. Of 6 processes that grew the metal, it grew it in 3, but all of those are just old cases with one more dose. In 6 that grew an oxide or a nitride, it grew no metal, but nothing else either. For 7 precursors, its temperatures of decomposition were a mean 219 K from the published ones (42% of the absolute temperature; +162 K with its sign), or 120 K (23%; +40 K) if their carbon can become graphite, against 85 K for guessing their median. Many of the published ones are only upper bounds, and one is disputed. On the old cases, which are no test of the changes, it grew the metal in 19 of the 24 that did (RPBE in 4, and rev-vdW-DF2 in 2 if every adsorbate crowds every other), and wrongly in 3 of the 11 that didn't. It was off by 78 K (16%; +58 K) in 18 lowest reported temperatures of growth, against 47 K for guessing, and by 267 K (50%; +255 K) in 8 of decomposition, or 126 K (24%; +37 K) with graphite, against 86 K. Temperatures outside 50 to 650 °C count as those ends, and without graphite 9 of the 15 precursors didn't decompose below 650 °C. Most of the processes that grew the metal burn the ligands of Ru, Rh or Ir, and none confirms the model's growth from a chloride, or of a silicide or an aluminide. The model also missed our pass mark on published processes for Co, Cu, Ni, Pt, W and four nitrides, with no silicide or aluminide among them. They were listed beforehand, but the model was then changed after runs on closely related cycles, and a few weren't calculated. In rev-vdW-DF2 it grew the metal in 13 of 15 that did (7 if every adsorbate crowds every other, and 4 in RPBE), though two of those were only a Cu precursor's own decomposition. The count stayed at 13 until more of nitrogen's steps were added, which made it 14, but that came after these results had been seen, so the gain is no test. It grew the metal in just 2 of 12 more that had been set aside as poorer tests. It grew a conducting nitride in 2 of 10 that did, and only from 450 °C. Of 28 that gave an oxide, another nitride or nothing, it wrongly grew the conductor in 11 (4 with that crowding), and nothing in 14. With O₂ or O₃ as the only co-reactant, all 12 processes of Co, Cu, Ni and W really gave oxides, but it gave the metal in 7. It was off by a mean 122 K (23% of the absolute temperature; +89 K with its sign) in 11 lowest reported temperatures of growth, most of all on the nitrides, against 79 K for guessing their median. In 11 temperatures of decomposition, many only bounds and none on Cu or Ni, it was off by 264 K (51%; +264 K), or 135 K (26%; +84 K) with graphite, against 66 K. Those figures count as 650 °C the 2 that didn't grow below that, and the 7 that didn't decompose (1 with graphite)."], "members": [{"member": "Ir(100)", "note": "With shared crowding, 50 K. The precursor's own deposition leaves 125 K of rev-vdW-DF2's window if its carbon can also become graphite with no barrier. At 275 °C rev-vdW-DF2 favours solid C after Ir(MeCp)(cod), by 0.97 eV an atom; and IrO2 after O3, by 0.45 eV an atom. The model keeps such atoms on top, for another dose to remove, so a real film may be less pure, or that solid. The precursor's carbon has no sink in the model's main runs, so any that stays shuts the face, and limits the growth by assumption. A lack of deposition by the precursor alone, or a window's upper end, is therefore no sign that it's stable. In the other limit, if its carbon can also become graphite with no barrier, which may be too easy, the precursor alone first goes on depositing at 325 °C in rev-vdW-DF2. Only bare C atoms and chains become graphite, so any other fragments can jam the face, and delay that by over 100 K. IrO2 or IrO3 leaves as fast as its vapour pressure in the model allows at 325 to 650 °C in rev-vdW-DF2; 500 to 650 °C in r²SCAN+rVV10; 350 to 650 °C in optB88-vdW. That rate is an upper bound, and the pressure can be several powers of ten off, so any etching, onset or end of growth there is unsure. Up to 400 °C the film is etched as IrO3 in only some functionals (375 to 400 °C in rev-vdW-DF2; 400 °C in optB88-vdW; 50 to 400 °C in RPBE), so that may be their error. At 50 °C that gas's vapour pressure is about 1e-21 Pa in rev-vdW-DF2, 1e-30 Pa in r²SCAN+rVV10, 1e-22 Pa in optB88-vdW and 1e2 Pa in RPBE.", "rev-vdW-DF2": 175.0, "r²SCAN+rVV10": 175.0, "optB88-vdW": 175.0, "RPBE": 0.0}, {"member": "Ir(111)", "note": "With shared crowding, 0 K. At 325 °C rev-vdW-DF2 favours solid C after Ir(MeCp)(cod), by 0.84 eV an atom; and IrO2 after O3, by 0.97 eV an atom. The model keeps such atoms on top, for another dose to remove, so a real film may be less pure, or that solid. The precursor's carbon has no sink in the model's main runs, so any that stays shuts the face, and limits the growth by assumption. A lack of deposition by the precursor alone, or a window's upper end, is therefore no sign that it's stable. In the other limit, if its carbon can also become graphite with no barrier, which may be too easy, the precursor alone first goes on depositing at 400 °C in rev-vdW-DF2. Only bare C atoms and chains become graphite, so any other fragments can jam the face, and delay that by over 100 K. IrO2 or IrO3 leaves as fast as its vapour pressure in the model allows at 325 to 350 and 425 to 650 °C in rev-vdW-DF2; 500 to 650 °C in r²SCAN+rVV10; 325 to 650 °C in optB88-vdW. That rate is an upper bound, and the pressure can be several powers of ten off, so any etching, onset or end of growth there is unsure. Up to 400 °C the film is etched as IrO3 in only some functionals (400 °C in rev-vdW-DF2; 400 °C in optB88-vdW; 50 to 400 °C in RPBE), so that may be their error. At 50 °C that gas's vapour pressure is about 1e-21 Pa in rev-vdW-DF2, 1e-30 Pa in r²SCAN+rVV10, 1e-22 Pa in optB88-vdW and 1e2 Pa in RPBE.", "rev-vdW-DF2": 125.0, "r²SCAN+rVV10": 150.0, "optB88-vdW": 125.0, "RPBE": 0.0}, {"member": "Ir(211)", "note": "With shared crowding, 0 K. The precursor's own deposition leaves 200 K of rev-vdW-DF2's window if its carbon can also become graphite with no barrier. At 275 °C rev-vdW-DF2 favours solid C after Ir(MeCp)(cod), by 0.87 eV an atom; and IrO2 after O3, by 1.11 eV an atom. The model keeps such atoms on top, for another dose to remove, so a real film may be less pure, or that solid. In the model all sites are alike, and each fragment and top has the best place that was found, so on this face every site can act as the step's edge, and the terraces have no paths of their own. As the precursor lands, a ligand already lets go of much of its hold on the metal, so its binding includes that, and its first barriers aren't those of the whole molecule. Whether a search finds such a form is partly chance, and can make similar precursors' binding differ by over 2 eV. The precursor's carbon has no sink in the model's main runs, so any that stays shuts the face, and limits the growth by assumption. A lack of deposition by the precursor alone, or a window's upper end, is therefore no sign that it's stable. In the other limit, if its carbon can also become graphite with no barrier, which may be too easy, the precursor alone first goes on depositing at 375 °C in rev-vdW-DF2. Only bare C atoms and chains become graphite, so any other fragments can jam the face, and delay that by over 100 K. IrO2 or IrO3 leaves as fast as its vapour pressure in the model allows at 325 and 400 to 650 °C in rev-vdW-DF2; 500 to 650 °C in r²SCAN+rVV10; 325 to 650 °C in optB88-vdW; 75 °C in RPBE. That rate is an upper bound, and the pressure can be several powers of ten off, so any etching, onset or end of growth there is unsure. At 125 °C in rev-vdW-DF2; 175 °C in r²SCAN+rVV10; 200 °C in optB88-vdW the cycles don't settle, but swing, and their mean is given. Such swings need the model's uniform layer, and may not be real. Up to 400 °C the film is etched as IrO3 in only some functionals (400 °C in rev-vdW-DF2; 400 °C in optB88-vdW; 50 to 400 °C in RPBE), so that may be their error. At 50 °C that gas's vapour pressure is about 1e-21 Pa in rev-vdW-DF2, 1e-30 Pa in r²SCAN+rVV10, 1e-22 Pa in optB88-vdW and 1e2 Pa in RPBE.", "rev-vdW-DF2": 225.0, "r²SCAN+rVV10": 225.0, "optB88-vdW": 250.0, "RPBE": 0.0}], "agreement": {"margin": 25.0, "all methods but RPBE": {"on_each_member's_sign": {"agree": 3, "disagree": 0}, "on_each_pair's_order": {"agree": 2, "disagree": 0, "too_close_to_tell": 1}}, "all methods": {"on_each_member's_sign": {"agree": 0, "disagree": 0, "too_close_to_tell": 3}, "on_each_pair's_order": {"agree": 0, "disagree": 0, "too_close_to_tell": 3}}, "r²SCAN+rVV10 against rev-vdW-DF2": {"on_each_member's_sign": {"agree": 3, "disagree": 0}, "on_each_pair's_order": {"agree": 2, "disagree": 0, "too_close_to_tell": 1}, "mean_difference": 8.33, "mean_absolute_difference_as_percent_of_the_mean_size": 4.8, "mean_absolute_difference_in_changes_between_members_as_percent_of_their_mean_size": 25.0}, "optB88-vdW against rev-vdW-DF2": {"on_each_member's_sign": {"agree": 3, "disagree": 0}, "on_each_pair's_order": {"agree": 3, "disagree": 0}, "mean_difference": 8.33, "mean_absolute_difference_as_percent_of_the_mean_size": 4.8, "mean_absolute_difference_in_changes_between_members_as_percent_of_their_mean_size": 25.0}, "RPBE against rev-vdW-DF2": {"on_each_member's_sign": {"agree": 0, "disagree": 0, "too_close_to_tell": 3}, "on_each_pair's_order": {"agree": 0, "disagree": 0, "too_close_to_tell": 3}, "mean_difference": -175.0, "mean_absolute_difference_as_percent_of_the_mean_size": 100.0, "mean_absolute_difference_in_changes_between_members_as_percent_of_their_mean_size": 100.0}}}]}